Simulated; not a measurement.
{"formula": "Fr2Cu3ZrF12", "space_group": "R-3m", "property": "effective masses", "method": {"name": "r²SCAN without spin–orbit coupling or phonons, as the bare bands' conductivity masses, averaged over each edge's carriers at 300 K", "program": "The DFT code and BoltzTraP2 26.3.1"}, "notes": ["A carrier's mass is the harmonic mean over directions.", "The distance to the next band is the least at one k-point, among the states within 0.1 eV of the edge.", "The masses are averaged over magnetic domains.", "A density-of-states mass is that of one band with both spins which would hold as many carriers.", "The moments are held in their order, which a real crystal may have lost at 300 K. Another order, even of nearly the same energy, can halve or double a heavy mass.", "Values are capped at 50 mₑ. A heavier mass is only rough, and the interpolation's noise can make it far too light.", "Coordinates of k are in the reciprocal axes of the conventional cell.", "The remaining notes are on the crystal's structure and ground state.", "Nearly all the compounds of Fr from which the hull is built are copies of like elements' compounds, so a missing competing phase is likelier than usual.", "r²SCAN can choose the wrong magnetic order, or give one to a crystal that really has none."], "caution": "Some of these results are doubtful; see the notes after them.", "values": {"electron_mass_mₑ": 3.5, "electron_masses_by_direction_mₑ": {"in the ab plane": 2.4, "along c": "over 50"}, "electron_density_of_states_mass_mₑ": 3.9, "effective_density_of_conduction_states_at_300_K_per_cm3": 1.9e+20, "conduction_bottom_at": "Γ", "distance_to_the_next_conduction_band_of_its_spin_eV": 0.75, "distance_to_the_conduction_bottom_of_the_other_spin_eV": 0.49, "hole_mass_mₑ": 12, "hole_masses_by_direction_mₑ": {"in the ab plane": 14, "along c": 9.3}, "hole_density_of_states_mass_mₑ": 7.5, "effective_density_of_valence_states_at_300_K_per_cm3": 5.1e+20, "valence_top_at": "zone-boundary point k = (0, 0, 1.5)", "distance_to_the_next_valence_band_of_its_spin_eV": 0.03, "distance_to_the_valence_top_of_the_other_spin_eV": 0.04}, "structure": {"cell": {"a": 7.168, "c": 20.648}, "sites": [["Fr", "6c", 0, 0, 0.3942], ["Cu", "9d", 0.5, 0, 0.5], ["Zr", "3a", 0, 0, 0], ["F", "18h", 0.129, 0.871, 0.179], ["F", "18h", 0.1349, 0.8651, 0.9456]], "relaxed_in": "r²SCAN", "starting_structure": "a guess, made by putting other elements into another crystal's structure, with its cell estimated from like compounds, by learned potentials and a fit to DFT's volumes"}, "ground_state": {"method": "r²SCAN", "program": "dft", "energy_above_hull_meV_per_atom": 0, "magnetic_order": "ferrimagnetic", "kind_of_order_is_decided_in_this_method": false}, "notes_on_the_results": {"notes": ["The conduction band comes within 0.02 eV of its bottom at the zone-boundary point k = (0, 0, 1.5) too.", "Electrons, whose edge lies at Γ: 2.35 mₑ in the ab plane and 4500 along c, with a harmonic mean of 3.52. Their band comes within 0.02 eV of that edge at the zone-boundary point k = (0, 0, 1.5), where the gap counts as direct. Their density-of-states mass, that of one band with both spins which would hold as many carriers as all their valleys do, is 3.90 mₑ. At the edge's own wavevector, the next band of its spin lies 1.13 eV higher. Among the states within 0.1 eV of the edge, that vertical distance falls to about 0.75 eV. The other spin's edge lies about 0.49 eV higher.", "The gap of these bands, 1.26 eV, is well under HSE06's, 4.70, but HSE06 can overstate the gaps of such compounds, so either may be the nearer.", "The remaining notes are on the crystal's structure and ground state.", "The magnetic order is undecided, since the lowest states are too close to rank with confidence.", "The gap depends on the order: in r²SCAN and on the same k-points, another state, with opposed spins and no net moment, has a gap that is 0.18 eV wider.", "A non-collinear magnetic order, of which none was calculated, is likely to be lower.", "In its magnetic order, a distortion shifts atoms by up to 0.02 Å, which is averaged out in the structure that is given.", "Without a U, the gap in r²SCAN of a compound with moments on an open d shell can be several times too narrow."], "on_the_method": {"known_error": "We have no test on magnets or on bands as narrow as its electrons' and holes', whose masses depend strongly on the functional, and whose real carriers often hop as small polarons."}}, "run_times": {"this_property": ["r²SCAN single point with band energies, 5 runs (18 atoms, 200 k-points, spin-polarised): from 94 s (bands at 1 k-point) to 4.3 min (bands at 320 k-points) on 16 vCPUs (Intel Xeon), summing to 14 min.", "BoltzTraP2, band interpolation and Boltzmann transport (18 atoms, 6 bands, 303 irreducible k-points): 5 s on 4 vCPUs (Intel Xeon).", "Together these used 3.6 vCPU-hours."]}}